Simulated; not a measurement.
{"formula": "SrPd9Sb2", "space_group": "I4_1/amd", "property": "Bader charges", "method": {"name": "r²SCAN, with Bader's analysis of the density", "program": "our DFT code", "known_error": "In our tests on over 100 crystals, our DFT code's and VASP's mean charges of an element differed by 0.01 e in the median, and by about 0.3 e at most, in perchlorates, where our DFT code's match a calculation with all the electrons."}, "notes": ["Sites are numbered by element in the order of the structure's list, and are given only where an element's atoms differ by 0.05 e or more.", "A Bader charge is not an oxidation state: in a salt it's usually smaller, and in an alloy it also counts how the atoms share the space.", "Our own script averages the atoms' charges, and gives any maximum of the density on a bond between two like atoms of a non-metal or metalloid to those atoms.", "Electrons between the atoms, as in an electride, count as an atom's unless the density has a maximum there.", "The values leave out spin–orbit coupling."], "values": {"mean_charges_e": {"Sr": 1.48, "Pd": -0.3, "Sb": 0.62}, "charges_of_unlike_sites_e": {"Pd1": -0.24, "Pd2": -0.31}, "mean_basin_volumes_Å3": {"Sr": 18.8, "Pd": 18.0, "Sb": 17.4}}, "structure": {"origin_choice": 2, "cell": {"a": 11.13, "c": 6.966}, "sites": [["Sr", "4a", 0, 0.75, 0.125], ["Pd", "4b", 0, 0.25, 0.375], ["Pd", "32i", 0.1232, 0.0474, 0.1809], ["Sb", "8d", 0, 0, 0.5]], "relaxed_in": "r²SCAN", "starting_structure": "a guess, made by putting other elements into another crystal's structure, and relaxing or resizing it with learned potentials"}, "ground_state": {"method": "r²SCAN", "program": "our DFT code", "energy_above_hull_meV_per_atom": 6, "magnetic_order": "none"}, "run_times": {"this_property": ["Our DFT code, r²SCAN single point with Bader charges (24 atoms, 256 k-points): 34 s on 16 vCPUs (Intel Xeon)."]}}